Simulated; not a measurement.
{"series": "Paramagnetic Au on a site of a group-IV crystal, at the charge -1, with S = 1", "what_changes": "the host or the site, and with them perhaps the atom that holds the spin", "about": "These values are gathered from the members' own records, and the series may have further members that aren't given here. A pair of members is compared in the methods that have both. The methods disagree on it if two put it in opposite orders, each by more than any stated margin, and it's otherwise too close to tell if one is within that margin. Signs are counted likewise. A percentage is null where the mean size is within the margin. Agreement between methods doesn't show that they're right.", "quantities": [{"quantity": "the isotropic hyperfine coupling of ¹⁹⁷Au, in MHz", "methods_and_checks": ["These are calculated by DFT in VASP, in HSE06, a dielectric-dependent PBE0, r²SCAN and PBEsol, all at HSE06's static structure, with no spin–orbit coupling. Even in the hybrids, a small isotropic part can be off by tens of per cent or more for that reason, as each record's tests on radicals show. Each cell has one k-point. For the same spin density a coupling goes as 1/S. Against measured couplings, HSE06's median error in size was 7% for nuclei other than transition-metal guests' own, which passed our check, and 39% for those, which missed it: d³ and d⁵ ions were too small, and the d⁷ and d⁸ ions of Co, Ni and Cu too large."], "members": [{"member": "Au_C(-1) in diamond", "HSE06": -64.8, "DD-PBE0": -57.3, "r²SCAN": -64.8}, {"member": "Au_Si(-1) in 3C-SiC", "note": "another state is close; its own record has a further note", "HSE06": -67.2, "DD-PBE0": -56.6, "r²SCAN": -60.4}, {"member": "Au_Si(-1) in 4H-SiC", "note": "on the hexagonal site of Si; another state is close", "HSE06": -68.1, "DD-PBE0": -56.8, "r²SCAN": -61.6}]}, {"quantity": "the net spin in the space that is nearer to the guest than to any other atom, in electrons", "methods_and_checks": ["These are calculated by DFT in VASP, in HSE06, a dielectric-dependent PBE0, r²SCAN and PBEsol, all at HSE06's static structure, with no spin–orbit coupling. Even in the hybrids, a small isotropic part can be off by tens of per cent or more for that reason, as each record's tests on radicals show. Each cell has one k-point. For the same spin density a coupling goes as 1/S. Against measured couplings, HSE06's median error in size was 7% for nuclei other than transition-metal guests' own, which passed our check, and 39% for those, which missed it: d³ and d⁵ ions were too small, and the d⁷ and d⁸ ions of Co, Ni and Cu too large."], "members": [{"member": "Au_C(-1) in diamond", "HSE06": 0.481, "DD-PBE0": 0.477, "r²SCAN": 0.46, "PBEsol": 0.455}, {"member": "Au_Si(-1) in 3C-SiC", "note": "another state is close; its own record has a further note", "HSE06": 0.429, "DD-PBE0": 0.419, "r²SCAN": 0.407, "PBEsol": 0.367}, {"member": "Au_Si(-1) in 4H-SiC", "note": "on the hexagonal site of Si; another state is close", "HSE06": 0.452, "DD-PBE0": 0.448, "r²SCAN": 0.442, "PBEsol": 0.424}], "agreement": {"margin": 0.02, "all methods": {"on_each_member's_sign": {"agree": 3, "disagree": 0}, "on_each_pair's_order": {"agree": 2, "disagree": 0, "too_close_to_tell": 1}}, "DD-PBE0 against HSE06": {"on_each_member's_sign": {"agree": 3, "disagree": 0}, "on_each_pair's_order": {"agree": 3, "disagree": 0}, "mean_difference": -0.006, "mean_absolute_difference_as_percent_of_the_mean_size": 1.3, "mean_absolute_difference_in_changes_between_members_as_percent_of_their_mean_size": 11.5}, "r²SCAN against HSE06": {"on_each_member's_sign": {"agree": 3, "disagree": 0}, "on_each_pair's_order": {"agree": 2, "disagree": 0, "too_close_to_tell": 1}, "mean_difference": -0.0177, "mean_absolute_difference_as_percent_of_the_mean_size": 3.9, "mean_absolute_difference_in_changes_between_members_as_percent_of_their_mean_size": 23.1}, "PBEsol against HSE06": {"on_each_member's_sign": {"agree": 3, "disagree": 0}, "on_each_pair's_order": {"agree": 3, "disagree": 0}, "mean_difference": -0.0387, "mean_absolute_difference_as_percent_of_the_mean_size": 8.5, "mean_absolute_difference_in_changes_between_members_as_percent_of_their_mean_size": 69.2}}}]}